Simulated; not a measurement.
{"material": "P4/mmm FePt(100) on Pm-3m KHgF₃(110)", "family": "metals on semiconductors and insulators", "design": {"substrate": "KHgF3", "film": "FePt", "fit": 1}, "method": "One abrupt interface between two stoichiometric slabs in vacuum, at 0 K, with the film strained to the substrate. Indices are on the axes of each space group's standard setting. Each crystal was relaxed beforehand in r²SCAN+rVV10 in VASP. The learned potential PET-MAD ranked its faces and endings, and with D3 chose the arrangement, and but for magnetic metals and some other magnets set the film's thinning and inner displacements and each slab's far face, which DFT holds as they are. r²SCAN+rVV10 in our DFT code (PAW, 480 eV, dipole correction) relaxed up to 6 Å on each side of the interface, and the same atoms of each slab alone, for up to three pairs of endings. The values are those of the pair with the highest work of separation less the cost of its two cuts, which is the potential's less what the bare slabs gain in DFT. Band edges are those of the unstrained bulk crystals in HSE06, plus any spin–orbit shift from r²SCAN in VASP, lined up by the atoms' potentials in each slab's middle, and followed to the interface along any field there.", "check_against_measurements": {"summary": "The barriers were compared with published measurements on 249 pairs, whatever face was measured and with a pair's two barriers related by its measured gap, and were 0.45 eV off for electrons and 0.53 for holes (root mean square), with the largest misses on wide gaps. Their differences between two substrates under one metal beat predicting none, though for electrons only narrowly without the gaps of over 5 eV, but those between two metals on one substrate didn't: they were 0.44 eV off against 0.38, though 70% of those measured at 0.2 eV or more had the right sign. The works were compared with those of 62 pairs, mostly from liquid drops on ceramics or glass and then raised by 28% (the median by which the solid metals' calculated surface energies exceed their liquids' measured surface tensions), and were 0.76 J/m² too high on average, most of all on nitrides, SiC and diamond, and their differences were worse than predicting none (1.04 against 0.54 J/m²). The dipole is unchecked. Where two metals' barriers were calculated to differ by 0.65 eV or more, the measured difference was typically a third of that, so a ranking of metals is the calculation's, and may not hold in real contacts. The 25 electron barriers that were calculated at 0.6 eV or less, with 1.5 eV or more for holes, were 0.5 eV too low on average. About a fifth of the library was added after this comparison: most of its magnets, ordered alloys and semimetals, every crystal of over 24 atoms, and those with Pr, Nd or a noble gas. Eleven electron barriers with those metals, seven of them Cr's, were then 0.77 eV off, or 0.43 without Cr on BN, which was 2.2 eV too low. Three more were stopped unfinished.", "properties": {"electron barrier": {"bar": "missed, with an error in a change of substrate of 0.63 eV, against a bar of 0.40 and 1.31 for predicting no change", "least_change_taken_as_resolved": "0.65 eV"}, "hole barrier": {"bar": "missed, with an error in a change of substrate of 0.80 eV, against a bar of 0.40 and 1.71 for predicting no change", "least_change_taken_as_resolved": "0.8 eV"}}, "failed": {"a barrier's change between two metals on one substrate": "an error of 0.44 eV, against a bar of 0.40 and 0.38 for predicting no change", "work of separation": "an error in a change of 1.04 J/m², against a bar of 0.45 and 0.54 for predicting no change"}}, "known_limit": "Against measurements of liquid metals on crystals with a gap, this method's works of separation did worse than predicting no change. They are those of ideal, clean faces, and can be many times the measured ones, above all on diamond, SiC and nitrides.", "warnings": ["Nothing tests how far the two crystals would react in time, or whether this interface could be grown. Other faces, endings or oxygen contents can give very different values."], "caution": "Some of these results are doubtful; see the notes after them.", "substrate": {"formula": "KHgF3", "space_group": "Pm-3m", "lattice_lengths_A": [4.51, 4.51, 4.51], "face": "(110)", "cells_in_the_ending": 1, "outer_planes_before_relaxing": "F, KHgF at 1.6 Å (the cut goes through a plane of F₂, and leaves it partly filled, with F)", "on_the_relaxed_bare_face": "each element's outermost atom lies at a depth of 0.0 Å for F, 1.1 Å for Hg and 1.2 Å for K", "hse06_gap_eV": 2.17, "r2scan_rvv10_gap_without_spin_orbit_coupling_eV": 1.03, "spin_orbit_coupling_included": true, "bare_ionisation_energy_eV": 7.22, "bare_electron_affinity_eV": 5.05}, "film": {"formula": "FePt", "space_group": "P4/mmm", "lattice_lengths_A": [2.727, 2.727, 3.709], "face": "(100)", "cells_in_the_ending": 1, "outer_planes_before_relaxing": "Fe, Pt at 1.4 Å, Fe at 2.7 Å", "on_the_relaxed_bare_face": "each element's outermost atom lies at a depth of 0.0 Å for Fe and 1.1 Å for Pt", "note": "The lattice lengths are the unstrained crystal's, and the bare levels the strained film's.", "bare_work_function_eV": 3.82}, "fit": "3 cells of FePt(100) on 1 of KHgF₃(110), with [011] along [001], in 28.8 Å² and 65 atoms; the film is strained by −0.7% and −4.5% in the plane and +2.9% along its normal", "values": {"electron_barrier_eV": 0.08, "hole_barrier_eV": 2.09, "work_of_separation_J_per_m2": 2.58, "shortest_distance_across_A": 2.01, "interface_dipole_eV": -1.31}, "standard_errors": {"electron_barrier_eV": 0.2, "hole_barrier_eV": 0.2, "interface_dipole_eV": 0.2}, "definitions": {"electron_barrier_eV": "The substrate's conduction edge less the Fermi level.", "hole_barrier_eV": "The Fermi level less the substrate's valence edge.", "work_of_separation_J_per_m2": "The energy to part the interface into two relaxed slabs, with the film still strained.", "shortest_distance_across_A": "The shortest distance between an atom of the substrate and one of the film.", "interface_dipole_eV": "How far joining raises the film's levels against the substrate's, from where a common vacuum level puts them.", "standard_errors": "Rough allowances for tied endings, a field in a slab, charge in r²SCAN's bands or a semimetal's gap on the k-mesh. They aren't statistical, and leave out the method's own error."}, "search": ["the learned potential PET-MAD, with D3's dispersion, relaxed 32 placings of 2 pairs of endings, and has a work of separation of 3.73 J/m² for this one", "KHgF₃ ends, before relaxing and in one cell of its face, in F, KHgF at 1.6 Å (the cut goes through a plane of F₂, and leaves it partly filled, with F)", "FePt ends, before relaxing and in one cell of its face, in Fe, Pt at 1.4 Å, Fe at 2.7 Å", "FePt's (100) is (110) on the fcc-like axes that are often used for it", "the potential has no spin, and was given Cr in place of Fe", "in the search, ferromagnetic FePt kept its bulk's structure throughout"], "other_endings": [], "bonding": "shortest distance across 2.01 Å (Fe–F, the film's atom first); contacts within 1.17 times their covalent radii and 0.7 Å of both atoms' shortest: Fe–F 13.9 per nm² at 2.01–2.03 Å", "structure": {"cell_A": [[4.51, 0.0, 0.0], [0.0, 6.378, 0.0], [0.0, 0.0, 48.0]], "symbols": "F K Hg F F F K Hg F F F K Hg F F F K Hg F F F K Hg F F F K Hg F F F K Hg F F Pt Fe Pt Fe Pt Fe Pt Fe Pt Fe Pt Fe Pt Fe Pt Fe Pt Fe Pt Fe Pt Fe Pt Fe Pt Fe Pt Fe Pt Fe", "substrate_atoms": 35, "positions_from_the_learned_potential_A": [[2.23, 4.52, 6.53], [4.49, 5.49, 7.76], [2.23, 2.75, 7.61], [4.48, 2.79, 8.31], [2.23, 0.73, 8.23], [2.21, 4.4, 9.43], [4.49, 3.28, 10.89], [2.24, 0.02, 10.48], [4.5, 0.14, 10.72], [2.26, 4.78, 12.13], [2.26, 1.59, 12.13], [0.0, 0.0, 13.73], [2.26, 3.19, 13.73], [0.0, 3.19, 13.73], [2.26, 1.59, 15.32], [2.26, 4.78, 15.32], [0.0, 3.19, 16.92], [2.26, 0.0, 16.92], [0.0, 0.0, 16.92], [2.26, 4.78, 18.51], [2.26, 1.59, 18.51], [0.0, 0.0, 20.11], [2.26, 3.19, 20.11], [0.0, 3.19, 20.11], [2.26, 1.59, 21.7], [2.26, 4.78, 21.7], [4.39, 3.02, 22.87], [2.33, 6.33, 23.32], [0.08, 0.29, 23.13], [2.98, 4.77, 24.93], [2.3, 1.7, 24.84], [0.1, 0.38, 25.76], [2.96, 3.24, 26.69], [0.75, 4.82, 27.39], [2.42, 0.41, 27.41], [0.76, 1.61, 41.47], [3.02, 1.61, 40.07], [0.76, 1.61, 38.66], [3.02, 1.61, 37.26], [0.76, 1.61, 35.86], [3.02, 1.61, 34.45], [0.76, 1.61, 33.05], [3.02, 1.61, 31.65], [0.76, 1.61, 30.25], [3.02, 1.61, 28.84], [2.26, 3.73, 41.47], [0.01, 3.73, 40.07], [2.26, 3.73, 38.66], [0.01, 3.73, 37.26], [2.26, 3.73, 35.86], [0.01, 3.73, 34.45], [2.26, 3.73, 33.05], [0.01, 3.73, 31.65], [2.26, 3.73, 30.25], [0.01, 3.73, 28.84], [3.77, 5.86, 41.47], [1.51, 5.86, 40.07], [3.77, 5.86, 38.66], [1.51, 5.86, 37.26], [3.77, 5.86, 35.86], [1.51, 5.86, 34.45], [3.77, 5.86, 33.05], [1.51, 5.86, 31.65], [3.77, 5.86, 30.25], [1.51, 5.86, 28.84]], "relaxed_positions_A": [[2.23, 4.52, 6.53], [4.49, 5.49, 7.76], [2.23, 2.75, 7.61], [4.48, 2.79, 8.31], [2.23, 0.73, 8.23], [2.21, 4.4, 9.43], [4.49, 3.28, 10.89], [2.24, 0.02, 10.48], [4.5, 0.14, 10.72], [2.26, 4.78, 12.13], [2.26, 1.59, 12.13], [0.0, 0.0, 13.73], [2.26, 3.19, 13.73], [0.0, 3.19, 13.73], [2.26, 1.59, 15.32], [2.26, 4.78, 15.32], [0.0, 3.19, 16.92], [2.26, 0.0, 16.92], [0.0, 0.0, 16.92], [2.26, 4.78, 18.51], [2.26, 1.59, 18.51], [0.0, 0.0, 20.11], [2.26, 3.19, 20.11], [0.0, 3.19, 20.11], [2.26, 1.59, 21.7], [2.26, 4.78, 21.7], [4.36, 3.02, 22.94], [2.32, 6.33, 23.33], [0.08, 0.3, 23.07], [3.04, 4.74, 24.81], [2.3, 1.72, 24.77], [0.1, 0.34, 25.79], [2.96, 3.25, 26.66], [0.76, 4.8, 27.41], [2.44, 0.41, 27.4], [0.75, 1.61, 41.4], [3.01, 1.61, 39.99], [0.75, 1.61, 38.59], [3.01, 1.61, 37.19], [0.75, 1.61, 35.79], [3.01, 1.61, 34.38], [0.76, 1.61, 33.02], [3.01, 1.61, 31.63], [0.75, 1.61, 30.19], [3.02, 1.66, 28.89], [2.26, 3.74, 41.4], [0.0, 3.74, 39.99], [2.26, 3.74, 38.59], [0.0, 3.74, 37.19], [2.26, 3.74, 35.79], [0.0, 3.74, 34.38], [2.26, 3.74, 33.04], [-0.01, 3.72, 31.64], [2.24, 3.75, 30.25], [-0.06, 3.71, 28.91], [3.76, 5.86, 41.4], [1.51, 5.86, 39.99], [3.76, 5.86, 38.59], [1.51, 5.86, 37.19], [3.76, 5.86, 35.79], [1.51, 5.86, 34.38], [3.76, 5.86, 33.05], [1.51, 5.87, 31.65], [3.78, 5.86, 30.27], [1.54, 5.86, 28.94]], "largest_force_eV_per_A": 0.039}, "notes_on_the_results": {"warnings": ["KHgF₃'s bare levels, and so the dipole, are those of its partly filled plane, and may be far from a real surface's. So may the line-up, where the crystals hardly bond.", "The Fermi level has reached r²SCAN's own conduction band, whose carriers hold it back, so the barriers are less sure. The edges are read just behind the relaxed atoms.", "The joined cell has rearranged, moving an atom of F in KHgF₃ by 2.1 Å, and another search could end elsewhere.", "The crystals have begun to react or mix, and the values include that. These atoms have lost at least half of their shortest bonds to their own crystal, and are bonded to the other: 1 F of KHgF₃ (from Hg to Fe)."]}, "run_times": ["structure search with the learned potential PET-MAD and D3 (65 atoms): 189 s on 16 vCPUs (AMD EPYC).", "r²SCAN+rVV10 potentials and edges of a bulk crystal in our DFT code (5 atoms): 4 s on 16 vCPUs (AMD EPYC).", "HSE06 band edges of a bulk crystal in our DFT code (5 atoms): 11 s on 16 vCPUs (Intel Xeon).", "r²SCAN+rVV10 relaxation of a slab in our DFT code, 3 runs (30 to 65 atoms): 54 to 526 s each on 16 vCPUs (Intel Xeon).", "r²SCAN+rVV10 single point of a slab in our DFT code, 3 runs (30 to 65 atoms): 57 to 401 s each on 16 vCPUs (Intel Xeon)."]}